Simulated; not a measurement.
{"series": "A free film of rutile (P4₂/mnm) TiO2 with (100) faces, 6 layers of cations thick, in a 2×2 cell, at its crystal's own lattice, with n × (HF taken up) on each face of the cell", "what_changes": "the number n", "about": "These values are gathered from the members' own records, and the series may have further members that aren't given here. A pair of members is compared in the methods that have both. The methods disagree on it if two put it in opposite orders, each by more than any stated margin, and it's otherwise too close to tell if one is within that margin. Signs are counted likewise. A percentage is null where the mean size is within the margin. Agreement between methods doesn't show that they're right.", "quantities": [{"quantity": "the mean surface energy of its two faces, against free HF at 0 K, in J/m²", "methods_and_checks": ["Single points, in VASP unless another code is named, on r²SCAN+rVV10 structures that the learned potential PET-MAD searched, at 0 K with static nuclei. One-shot HSE06 is HSE06's energy and levels on r²SCAN+rVV10's orbitals, without self-consistency. It hasn't been checked against measurements. A search with twice the effort, from another seed, found a lower form, by over 0.02 J/m², in 3 of 34 films with an ending or moved ions that keep their phase. The largest gain was 0.09 J/m², or 8% of their mean surface energy. The records give the forms so found, but a film with no such start may have missed as much."], "members": [{"member": "n = 3", "r²SCAN+rVV10": -0.192, "r²SCAN": -0.323, "PBEsol": -0.321, "LDA": -0.379, "one-shot HSE06": -0.302}, {"member": "n = 5", "note": "Some of its molecules are on no cation, and its levels depend on how those are turned, so they aren't compared.", "r²SCAN+rVV10": -0.872, "r²SCAN": -0.941, "PBEsol": -0.939, "LDA": -1.21, "one-shot HSE06": -0.813}], "agreement": {"margin": 0.02, "all methods": {"on_each_member's_sign": {"agree": 2, "disagree": 0}, "on_each_pair's_order": {"agree": 1, "disagree": 0}}, "r²SCAN against r²SCAN+rVV10": {"on_each_member's_sign": {"agree": 2, "disagree": 0}, "on_each_pair's_order": {"agree": 1, "disagree": 0}, "mean_difference": -0.1, "mean_absolute_difference_as_percent_of_the_mean_size": 18.8, "mean_absolute_difference_in_changes_between_members_as_percent_of_their_mean_size": 9.1}, "PBEsol against r²SCAN+rVV10": {"on_each_member's_sign": {"agree": 2, "disagree": 0}, "on_each_pair's_order": {"agree": 1, "disagree": 0}, "mean_difference": -0.098, "mean_absolute_difference_as_percent_of_the_mean_size": 18.4, "mean_absolute_difference_in_changes_between_members_as_percent_of_their_mean_size": 9.1}, "LDA against r²SCAN+rVV10": {"on_each_member's_sign": {"agree": 2, "disagree": 0}, "on_each_pair's_order": {"agree": 1, "disagree": 0}, "mean_difference": -0.262, "mean_absolute_difference_as_percent_of_the_mean_size": 49.3, "mean_absolute_difference_in_changes_between_members_as_percent_of_their_mean_size": 22.2}, "one-shot HSE06 against r²SCAN+rVV10": {"on_each_member's_sign": {"agree": 2, "disagree": 0}, "on_each_pair's_order": {"agree": 1, "disagree": 0}, "mean_difference": -0.0255, "mean_absolute_difference_as_percent_of_the_mean_size": 15.9, "mean_absolute_difference_in_changes_between_members_as_percent_of_their_mean_size": 24.9}}}, {"quantity": "the film's energy over the compound's usual crystal, against free HF at 0 K, in meV per cation", "methods_and_checks": ["Single points, in VASP unless another code is named, on r²SCAN+rVV10 structures that the learned potential PET-MAD searched, at 0 K with static nuclei. One-shot HSE06 is HSE06's energy and levels on r²SCAN+rVV10's orbitals, without self-consistency. It hasn't been checked against measurements. A search with twice the effort, from another seed, found a lower form, by over 0.02 J/m², in 3 of 34 films with an ending or moved ions that keep their phase. The largest gain was 0.09 J/m², or 8% of their mean surface energy. The records give the forms so found, but a film with no such start may have missed as much."], "members": [{"member": "n = 3", "r²SCAN+rVV10": -54.1, "r²SCAN": -90.9, "PBEsol": -90.4, "LDA": -106.7, "one-shot HSE06": -85.0}, {"member": "n = 5", "note": "Some of its molecules are on no cation, and its levels depend on how those are turned, so they aren't compared.", "r²SCAN+rVV10": -245.5, "r²SCAN": -264.9, "PBEsol": -264.2, "LDA": -340.5, "one-shot HSE06": -228.7}], "agreement": {"margin": 3.0, "all methods": {"on_each_member's_sign": {"agree": 2, "disagree": 0}, "on_each_pair's_order": {"agree": 1, "disagree": 0}}, "r²SCAN against r²SCAN+rVV10": {"on_each_member's_sign": {"agree": 2, "disagree": 0}, "on_each_pair's_order": {"agree": 1, "disagree": 0}, "mean_difference": -28.1, "mean_absolute_difference_as_percent_of_the_mean_size": 18.8, "mean_absolute_difference_in_changes_between_members_as_percent_of_their_mean_size": 9.1}, "PBEsol against r²SCAN+rVV10": {"on_each_member's_sign": {"agree": 2, "disagree": 0}, "on_each_pair's_order": {"agree": 1, "disagree": 0}, "mean_difference": -27.5, "mean_absolute_difference_as_percent_of_the_mean_size": 18.4, "mean_absolute_difference_in_changes_between_members_as_percent_of_their_mean_size": 9.2}, "LDA against r²SCAN+rVV10": {"on_each_member's_sign": {"agree": 2, "disagree": 0}, "on_each_pair's_order": {"agree": 1, "disagree": 0}, "mean_difference": -73.8, "mean_absolute_difference_as_percent_of_the_mean_size": 49.3, "mean_absolute_difference_in_changes_between_members_as_percent_of_their_mean_size": 22.2}, "one-shot HSE06 against r²SCAN+rVV10": {"on_each_member's_sign": {"agree": 2, "disagree": 0}, "on_each_pair's_order": {"agree": 1, "disagree": 0}, "mean_difference": -7.05, "mean_absolute_difference_as_percent_of_the_mean_size": 15.9, "mean_absolute_difference_in_changes_between_members_as_percent_of_their_mean_size": 24.9}}}, {"quantity": "the energy of the change from the bare film, against free HF at 0 K, in eV for each (HF taken up)", "methods_and_checks": ["Single points, in VASP unless another code is named, on r²SCAN+rVV10 structures that the learned potential PET-MAD searched, at 0 K with static nuclei. One-shot HSE06 is HSE06's energy and levels on r²SCAN+rVV10's orbitals, without self-consistency. It hasn't been checked against measurements. A search with twice the effort, from another seed, found a lower form, by over 0.02 J/m², in 3 of 34 films with an ending or moved ions that keep their phase. The largest gain was 0.09 J/m², or 8% of their mean surface energy. The records give the forms so found, but a film with no such start may have missed as much."], "members": [{"member": "n = 3", "r²SCAN+rVV10": -1.526, "r²SCAN": -1.399, "PBEsol": -1.277, "LDA": -1.634, "one-shot HSE06": -1.186}, {"member": "n = 5", "note": "Some of its molecules are on no cation, and its levels depend on how those are turned, so they aren't compared.", "r²SCAN+rVV10": -1.375, "r²SCAN": -1.257, "PBEsol": -1.183, "LDA": -1.542, "one-shot HSE06": -1.056}], "agreement": {"margin": 0.03, "all methods": {"on_each_member's_sign": {"agree": 2, "disagree": 0}, "on_each_pair's_order": {"agree": 1, "disagree": 0}}, "r²SCAN against r²SCAN+rVV10": {"on_each_member's_sign": {"agree": 2, "disagree": 0}, "on_each_pair's_order": {"agree": 1, "disagree": 0}, "mean_difference": 0.123, "mean_absolute_difference_as_percent_of_the_mean_size": 8.4, "mean_absolute_difference_in_changes_between_members_as_percent_of_their_mean_size": 6.0}, "PBEsol against r²SCAN+rVV10": {"on_each_member's_sign": {"agree": 2, "disagree": 0}, "on_each_pair's_order": {"agree": 1, "disagree": 0}, "mean_difference": 0.221, "mean_absolute_difference_as_percent_of_the_mean_size": 15.2, "mean_absolute_difference_in_changes_between_members_as_percent_of_their_mean_size": 37.7}, "LDA against r²SCAN+rVV10": {"on_each_member's_sign": {"agree": 2, "disagree": 0}, "on_each_pair's_order": {"agree": 1, "disagree": 0}, "mean_difference": -0.137, "mean_absolute_difference_as_percent_of_the_mean_size": 9.5, "mean_absolute_difference_in_changes_between_members_as_percent_of_their_mean_size": 39.1}, "one-shot HSE06 against r²SCAN+rVV10": {"on_each_member's_sign": {"agree": 2, "disagree": 0}, "on_each_pair's_order": {"agree": 1, "disagree": 0}, "mean_difference": 0.33, "mean_absolute_difference_as_percent_of_the_mean_size": 22.7, "mean_absolute_difference_in_changes_between_members_as_percent_of_their_mean_size": 13.9}}}, {"quantity": "the mean surface stress, in N/m", "methods_and_checks": ["Single points, in VASP unless another code is named, on r²SCAN+rVV10 structures that the learned potential PET-MAD searched, at 0 K with static nuclei. One-shot HSE06 is HSE06's energy and levels on r²SCAN+rVV10's orbitals, without self-consistency. It hasn't been checked against measurements. A search with twice the effort, from another seed, found a lower form, by over 0.02 J/m², in 3 of 34 films with an ending or moved ions that keep their phase. The largest gain was 0.09 J/m², or 8% of their mean surface energy. The records give the forms so found, but a film with no such start may have missed as much."], "members": [{"member": "n = 3", "r²SCAN+rVV10": -0.24}, {"member": "n = 5", "note": "Some of its molecules are on no cation, and its levels depend on how those are turned, so they aren't compared.", "r²SCAN+rVV10": -0.82}]}]}